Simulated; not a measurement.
{"property": "nucleation of a metal on a surface: a small cluster, flat against heaped", "metal": "Sn", "atoms": 5, "substrate": "monolayer h-BN", "series": ["Sn clusters on monolayer h-BN, by the number of atoms", "Clusters of 5 atoms on monolayer h-BN, by the metal", "Clusters of 5 Sn atoms, by the substrate"], "slab": "It's one free-standing layer. Its cell has 50 atoms.", "method": "Plane-wave PAW DFT, with a dipole correction, a 2×2 k-mesh and 0.03 eV of Gaussian smearing, from which the energies are extrapolated to none. r²SCAN+rVV10 (cutoff 510 eV) chose the structures. PBEsol (510 eV) and rev-vdW-DF2 (510 eV) relaxed those again wherever they give a value, with no wider search. Each of these has its own lattice constant. In the DFT code each final energy had a search for lower electronic states with collinear spins, which doesn't try every magnetic order. There is no spin–orbit, zero-point or thermal term, and no vibrations were calculated. The free atom is in each method's lowest state, which needn't be the real atom's.", "search": "The learned potentials PET-MAD-S v1.6.0 and PET-OMat-S v1.0.0 (with D3) and a third one relaxed 470 random, grown and altered starts, and any that split or came within 4.3 Å of its periodic image was dropped. r²SCAN+rVV10 at 450 eV on a 1×1 k-mesh shifted off Γ began to relax 18 of their low structures, and went on with 8, of which 4 had the full settings. A potential also chose some of the relaxations' steps, but every structure here ends on DFT's own forces (at most 0.06 eV/Å, or 0.08 in the other relaxed methods).", "definitions": "A cluster is heaped if an atom sits on top of others, or stands over 1.2 Å above one and clearly further from the slab, so an upright one counts. Any other is called flat, and can be tilted, puckered or even three-dimensional. Either may be a saddle. One under which a bond of the slab has parted counts apart, as reacted. Reactions, alloying and defects weren't searched for. But for their difference, the energies are of the lower of flat and heaped, and a positive binding is a gain.", "known_errors": "This method missed our own marks against measurements. In r²SCAN+rVV10, dimers' binding on metals had a median error of 47% (0.09 eV; always guessing the measured median gives 34%), too strong in 6 of 14, with the right sign in 10 of 11 changes over 0.1 eV. Lone atoms' binding, nearly all on metals, had a median error of 26% (0.53 eV; always guessing the measured median gives 15%), too strong in 21 of 26, with the right sign in 48 of 62 changes over 0.1 eV. Whether the flat cluster of six is the lower gave the observed wetting in 50 of 59 pairs, and wrongly said 'wets' in 9 and 'does not wet' in 0, while guessing that metals alone are wetted gets 50. No nitride, silica or passivated face was among these. A search of twice the effort from another seed, on 25 random pairs of this sort, ended over 0.1 eV lower for 8 of 129 structures and as much higher for 1 (by at most 1.2 eV, or 11% of that one's binding against free atoms). It found 6 forms that the first hadn't, and missed 3. With a denser mesh (and a metal one layer thicker) or a wider sheet, the binding per atom of 12 clusters of four against free atoms moved by at most 0.09 eV (2%). Heaped less flat moved by at most 0.11 eV (10% of its mean size), but for one case whose new search missed the lowest heap, by 2.0 eV.", "doubts": ["Some of these results are doubtful; see the notes after them."], "energies_eV": {"heaped less flat, for the whole cluster (positive if flat is lower)": {"r²SCAN+rVV10": -0.79, "PBEsol": -1.06, "rev-vdW-DF2": -0.86}, "binding per atom, against lone adatoms": {"r²SCAN+rVV10": 2.04, "PBEsol": 2.25, "rev-vdW-DF2": 2.06}, "binding of the last atom, against a lone adatom": {"r²SCAN+rVV10": 2.54, "PBEsol": 2.93, "rev-vdW-DF2": 2.5}, "binding per atom, against free atoms": {"r²SCAN+rVV10": 2.59, "PBEsol": 2.74, "rev-vdW-DF2": 2.58}, "binding against two clusters, of 3 and 2 atoms": {"r²SCAN+rVV10": 3.88, "PBEsol": 4.41, "rev-vdW-DF2": 3.78}}, "agreement_on_the_sign": {"heaped less flat, for the whole cluster (positive if flat is lower)": "all 3 methods agree", "binding per atom, against lone adatoms": "all 3 methods agree"}, "structures_in_r²SCAN+rVV10": {"surface_cell_ang": [[12.5, 0.0], [6.25, 10.82]], "flat": {"shape": "three-dimensional", "raised_atoms": 0, "distances_between_neighbours_ang": [2.83, 2.83, 2.85, 2.86, 2.88, 2.97, 2.99], "each_atom's_nearest_in_the_slab_ang": ["N 4.12", "N 3.90", "N 3.63", "N 3.39", "N 3.54"], "heights_over_the_clean_slab's_highest_atom_but_H_ang": [4.08, 3.86, 3.58, 3.35, 3.49], "largest_move_of_a_slab_atom_but_H_ang": 0.04, "bader_charge_e": 0.09, "atoms'_Hirshfeld_moments_muB": [0.3, 0.7, 0.0, 0.3, 0.6], "moment_of_the_cell_muB": 2.0, "highest_filled_and_lowest_empty_level_on_the_mesh_from_the_vacuum_eV": [-4.66, -3.89], "binding_within_the_cluster_lifted_off_and_frozen_eV": 11.4, "binding_of_that_frozen_cluster_to_the_slab_eV": 0.76, "distance_to_its_periodic_image_ang": 6.9, "atoms_from_its_middle_ang": ["Sn -1.47 1.37 0.41", "Sn 2.86 -0.75 0.19", "Sn 0.07 -1.12 -0.09", "Sn 1.30 1.59 -0.32", "Sn -2.76 -1.09 -0.19"], "nearest_slab_atoms_ang": ["N 1.28 1.23 -3.70", "B 1.29 2.68 -3.69", "N -2.46 -0.93 -3.71", "N 0.04 -0.93 -3.71", "B -3.72 -1.65 -3.69", "B 2.54 0.51 -3.69", "B 0.03 0.51 -3.71", "B 1.29 -1.65 -3.69", "B -2.46 0.51 -3.70", "B -1.21 -1.66 -3.71"]}, "heaped": {"shape": "three-dimensional", "raised_atoms": 2, "distances_between_neighbours_ang": [2.81, 2.81, 2.81, 2.81, 2.81, 2.81, 3.58, 3.74, 3.74, 3.76], "each_atom's_nearest_in_the_slab_ang": ["N 3.46", "N 4.74", "N 4.22", "N 3.47", "B 6.72"], "heights_over_the_clean_slab's_highest_atom_but_H_ang": [3.37, 4.68, 4.18, 3.36, 6.57], "largest_move_of_a_slab_atom_but_H_ang": 0.04, "bader_charge_e": 0.05, "atoms'_Hirshfeld_moments_muB": [0.0, 0.0, 0.0, 0.0, 0.0], "moment_of_the_cell_muB": 0.0, "highest_filled_and_lowest_empty_level_on_the_mesh_from_the_vacuum_eV": [-5.25, -3.5], "binding_within_the_cluster_lifted_off_and_frozen_eV": 12.39, "binding_of_that_frozen_cluster_to_the_slab_eV": 0.56, "distance_to_its_periodic_image_ang": 8.8, "atoms_from_its_middle_ang": ["Sn -0.68 1.76 -1.06", "Sn 1.60 0.77 0.24", "Sn -1.60 -0.77 -0.25", "Sn 0.95 -1.62 -1.07", "Sn -0.26 -0.14 2.14"], "nearest_slab_atoms_ang": ["N -0.42 1.23 -4.47", "N 0.83 -0.93 -4.47", "B -0.42 2.68 -4.46", "B 2.08 -1.65 -4.46", "B -0.42 -1.65 -4.47", "B -1.67 0.51 -4.46", "N 2.08 -3.10 -4.46", "N -1.67 3.40 -4.45", "B 0.83 0.51 -4.46", "N -0.42 -3.10 -4.46"]}}, "lone_adatom": {"binding_against_the_free_atom_eV": {"r²SCAN+rVV10": 0.55, "PBEsol": 0.49, "rev-vdW-DF2": 0.52}, "in_r²SCAN+rVV10": {"each_atom's_nearest_in_the_slab_ang": ["N 2.64"], "heights_over_the_clean_slab's_highest_atom_but_H_ang": [2.83], "largest_move_of_a_slab_atom_but_H_ang": 0.19, "bader_charge_e": 0.03, "atoms'_Hirshfeld_moments_muB": [1.7], "moment_of_the_cell_muB": 2.0, "highest_filled_and_lowest_empty_level_on_the_mesh_from_the_vacuum_eV": [-4.13, -2.49]}}, "free_atom's_unpaired_electrons": {"r²SCAN+rVV10": 2.0, "PBEsol": 2.0, "rev-vdW-DF2": 2.0, "HSE06+D3(BJ)": 2.0}, "clean_slab_in_r²SCAN+rVV10": {"band_edges_from_the_vacuum_on_a_3x3_mesh_through_Gamma_eV": [-6.04, -0.84]}, "other_runs": "Those of the lone adatom, the clean slab and the other references are in this pair's record of two atoms, and each smaller cluster's in its own.", "notes_on_the_results": {"doubts": ["The program questioned the state or energy of the free atom in PBEsol (fractionally_occupied_shell) and the free atom in rev-vdW-DF2 (fractionally_occupied_shell)."]}, "run_times": ["relaxations with a learned potential, and not DFT, 5 runs (55 atoms): 1 to 9 s each on one shared H100.", "search for a cluster's structures on the learned potential PET-MAD-S v1.6.0 (55 atoms): 208 s on 8 vCPUs (Intel Xeon).", "search for a cluster's structures on the learned potential PET-OMat-S v1.0.0 (55 atoms): 194 s on 8 vCPUs (Intel Xeon).", "r²SCAN+rVV10 points of a first look at a cluster, in the DFT code, 5 runs (55 atoms): 51 to 153 s each on 8 vCPUs (AMD EPYC, AMD EPYC 9755, Intel Xeon).", "r²SCAN+rVV10 points of a first look at a cluster (first steps chosen on PET-MAD-S v1.6.0, corrected to them), in the DFT code, 4 runs (55 atoms): 47 to 161 s each on 8 vCPUs (AMD EPYC, Intel Xeon).", "r²SCAN+rVV10 points of a first look at a cluster (first steps chosen on PET-OMat-S v1.0.0, corrected to them), in the DFT code, 9 runs (55 atoms): 41 to 196 s each on 8 vCPUs (AMD EPYC, AMD EPYC 9755, Intel Xeon).", "r²SCAN+rVV10 points that relax a cluster (first steps chosen on PET-OMat-S v1.0.0, corrected to them), in the DFT code, 6 runs (55 atoms): 23 to 164 s each on 8 vCPUs (AMD EPYC, AMD EPYC 9755).", "r²SCAN+rVV10 points that relax a cluster (first steps chosen on PET-MAD-S v1.6.0, corrected to them), in the DFT code (55 atoms): 27 s on 8 vCPUs (AMD EPYC 9755).", "r²SCAN+rVV10 points that relax a cluster, with the search for lower states (first steps chosen on PET-OMat-S v1.0.0, corrected to them), in the DFT code, 3 runs (55 atoms): 254 to 559 s each on 16 vCPUs (AMD EPYC, Intel Xeon).", "r²SCAN+rVV10 points that relax a cluster, with the search for lower states (first steps chosen on PET-MAD-S v1.6.0, corrected to them), in the DFT code (55 atoms): 307 s on 16 vCPUs (Intel Xeon).", "PBEsol points that relax a cluster, with the search for lower states (first steps chosen on PET-OMat-S v1.0.0, corrected to them), in the DFT code (55 atoms): 290 s on 16 vCPUs (AMD EPYC 9755).", "rev-vdW-DF2 points that relax a cluster, with the search for lower states (first steps chosen on PET-OMat-S v1.0.0, corrected to them), in the DFT code (55 atoms): 363 s on 16 vCPUs (Intel Xeon).", "r²SCAN+rVV10 single points of a cluster lifted off its slab, with the search for lower states, in the DFT code, 2 runs (5 atoms): 122 to 179 s each on 8 vCPUs (AMD EPYC 9755).", "PBEsol points that relax a cluster, with the search for lower states (first steps chosen on PET-MAD-S v1.6.0, corrected to them), in the DFT code (55 atoms): 98 s on 16 vCPUs (AMD EPYC 9755).", "rev-vdW-DF2 points that relax a cluster, with the search for lower states (first steps chosen on PET-MAD-S v1.6.0, corrected to them), in the DFT code (55 atoms): 95 s on 16 vCPUs (Intel Xeon 6975P-C)."]}